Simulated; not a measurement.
{"material": "P6/mmm BaAg₅(0001) on R-3m B(10-11)", "family": "metals on semiconductors and insulators", "design": {"substrate": "B", "film": "BaAg5", "fit": 1}, "method": "One abrupt interface between two stoichiometric slabs in vacuum, at 0 K, with the film strained to the substrate. Indices are on the axes of each space group's standard setting. Each crystal was relaxed beforehand in r²SCAN+rVV10 in VASP. The learned potential PET-MAD ranked its faces and endings, and with D3 chose the arrangement, and but for magnetic metals and some other magnets set the film's thinning and inner displacements and each slab's far face, which DFT holds as they are. r²SCAN+rVV10 in our DFT code (PAW, 480 eV, dipole correction) relaxed up to 6 Å on each side of the interface, and the same atoms of each slab alone, for up to three pairs of endings. The values are those of the pair with the highest work of separation less the cost of its two cuts, which is the potential's less what the bare slabs gain in DFT. That pair's bare substrate is then looked up in a table, made once beforehand, of the slabs that this library's calculations relaxed for the same cut of that face. The lowest in the same cell and on the same k-mesh is taken, unless one on another mesh, or in a smaller cell that tiles this one, is clearly lower. Any with more paired anions is passed over. The table's slab is run as it stands, in this cell and on this k-mesh, and here it's 0.31 J/m² lower than the search's own. So the work of separation, the substrate's bare levels and the dipole are that slab's. The bare film is the search's own, and may not be its lowest. The field that carries the joined cell's band edges to the interface is still fitted with the search's own slab. Band edges are those of the unstrained bulk crystals in HSE06, plus any spin–orbit shift, lined up by the atoms' potentials in each slab's middle, and followed to the interface along any field there.", "check_against_measurements": {"summary": "The barriers were compared with published measurements on 249 pairs, whatever face was measured and with a pair's two barriers related by its measured gap, and were 0.45 eV off for electrons and 0.53 for holes (root mean square), with the largest misses on wide gaps. Their differences between two substrates under one metal beat predicting none, though for electrons only narrowly without the gaps of over 5 eV, but those between two metals on one substrate didn't: they were 0.44 eV off against 0.38, though 70% of those measured at 0.2 eV or more had the right sign. The works were compared with those of 62 pairs, mostly from liquid drops on ceramics or glass and then raised by 28% (the median by which the solid metals' calculated surface energies exceed their liquids' measured surface tensions), and were 0.76 J/m² too high on average, most of all on nitrides, SiC and diamond, and their differences were worse than predicting none (1.04 against 0.54 J/m²). The dipole is unchecked. Where two metals' barriers were calculated to differ by 0.65 eV or more, the measured difference was typically a third of that, so a ranking of metals is the calculation's, and may not hold in real contacts. The 25 electron barriers that were calculated at 0.6 eV or less, with 1.5 eV or more for holes, were 0.5 eV too low on average. About a fifth of the library was added after this comparison: most of its magnets, ordered alloys and semimetals, every crystal of over 24 atoms, and those with Pr, Nd or a noble gas. Eleven electron barriers with those metals, seven of them Cr's, were then 0.77 eV off, or 0.43 without Cr on BN, which was 2.2 eV too low. Three more were stopped unfinished.", "properties": {"electron barrier": {"bar": "missed, with an error in a change of substrate of 0.63 eV, against a bar of 0.40 and 1.31 for predicting no change", "least_change_taken_as_resolved": "0.65 eV"}, "hole barrier": {"bar": "missed, with an error in a change of substrate of 0.80 eV, against a bar of 0.40 and 1.71 for predicting no change", "least_change_taken_as_resolved": "0.8 eV"}}, "failed": {"a barrier's change between two metals on one substrate": "an error of 0.44 eV, against a bar of 0.40 and 0.38 for predicting no change", "work of separation": "an error in a change of 1.04 J/m², against a bar of 0.45 and 0.54 for predicting no change"}}, "known_limit": "Against measurements of liquid metals on crystals with a gap, this method's works of separation did worse than predicting no change. They are those of ideal, clean faces, and can be many times the measured ones, above all on diamond, SiC and nitrides. Our DFT code often warns that a k-mesh, which is shifted off Γ, lacks the crystal's symmetry. For 107 bulk crystals with that warning, the HSE06 gaps were within 0.1 eV of VASP's. Its effect on the slabs is untested.", "warnings": ["Nothing tests how far the two crystals would react in time, or whether this interface could be grown. Other faces, endings or oxygen contents can give very different values."], "caution": "Some of these results are doubtful; see the notes after them.", "substrate": {"formula": "B", "space_group": "R-3m", "lattice_lengths_A": [4.896, 4.896, 12.508], "face": "(10-11)", "cells_in_the_ending": 1, "outer_planes_before_relaxing": "B₂, B₂ at 0.6 Å, B₄ at 1.5 Å, B₂ at 2.4 Å", "hse06_gap_eV": 2.05, "r2scan_rvv10_gap_without_spin_orbit_coupling_eV": 1.59, "spin_orbit_coupling_included": false, "bare_ionisation_energy_eV": 5.66, "bare_electron_affinity_eV": 3.61}, "film": {"formula": "BaAg5", "space_group": "P6/mmm", "lattice_lengths_A": [5.825, 5.825, 4.541], "face": "(0001)", "cells_in_the_ending": 1, "outer_planes_before_relaxing": "Ag₃, BaAg₂ at 2.3 Å", "on_the_relaxed_bare_face": "each element's outermost atom lies at a depth of 0.0 Å for Ag and 2.1 Å for Ba", "note": "The lattice lengths are the unstrained crystal's, and the bare levels the strained film's.", "bare_work_function_eV": 4.21}, "fit": "3 cells of BaAg₅(0001) on 4 of B(10-11), with [01-10] along [1-210], in 86.2 Å² and 246 atoms; the film is strained by +0.8% and −2.9% in the plane and +1.2% along its normal", "values": {"electron_barrier_eV": 1.71, "hole_barrier_eV": 0.35, "work_of_separation_J_per_m2": 2.08, "shortest_distance_across_A": 2.28, "interface_dipole_eV": -1.11}, "standard_errors": {"electron_barrier_eV": 0.2, "hole_barrier_eV": 0.2, "work_of_separation_J_per_m2": 0.01, "shortest_distance_across_A": 0.04, "interface_dipole_eV": 0.68}, "definitions": {"electron_barrier_eV": "The substrate's conduction edge less the Fermi level.", "hole_barrier_eV": "The Fermi level less the substrate's valence edge.", "work_of_separation_J_per_m2": "The energy to part the interface into two relaxed slabs, with the film still strained.", "shortest_distance_across_A": "The shortest distance between an atom of the substrate and one of the film.", "interface_dipole_eV": "How far joining raises the film's levels against the substrate's, from where a common vacuum level puts them.", "standard_errors": "Rough allowances for tied endings or joined cells, a field in a slab, charge in r²SCAN's bands or a semimetal's gap on the k-mesh. They aren't statistical, and leave out the method's own error."}, "search": ["the learned potential PET-MAD, with D3's dispersion, relaxed 32 placings of 2 pairs of endings, and has a work of separation of 2.41 J/m² for this one, against its own bare slabs", "B ends, before relaxing and in one cell of its face, in B₂, B₂ at 0.6 Å, B₄ at 1.5 Å, B₂ at 2.4 Å", "BaAg₅ ends, before relaxing and in one cell of its face, in Ag₃, BaAg₂ at 2.3 Å"], "other_endings": ["with BaAg₅ ending in BaAg₂, Ag₃ at 2.3 Å, the search's own cells rank 0.02 J/m² behind in the same DFT, and that pair was taken no further", "another pair of endings ties with the first, in this ranking or in the potential's alone, so its values could have come first"], "bonding": "shortest distance across 2.28 Å (Ag–B, the film's atom first); contacts within 1.17 times their covalent radii and 0.7 Å of both atoms' shortest: Ag–B 26.7 per nm² at 2.28–2.65 Å", "structure": {"cell_A": [[9.792, 0.0, 0.0], [-4.896, 8.805, 0.0], [0.0, 0.0, 43.2]], "symbols": "B B B B B B B B B B B B B B B B B B B B B B B B B B B B B B B B B B B B B B B B B B B B B B B B B B B B B B B B B B B B B B B B B B B B B B B B B B B B B B B B B B B B B B B B B B B B B B B B B B B B B B B B B B B B B B B B B B B B B B B B B B B B B B B B B B B B B B B B B B B B B B B B B B B B B B B B B B B B B B B B B B B B B B B B B B B B B B B B B B B B B B B B B B B B B B B B Ba Ag Ag Ag Ag Ag Ba Ag Ag Ag Ag Ag Ba Ag Ag Ag Ag Ag Ba Ag Ag Ag Ag Ag Ba Ag Ag Ag Ag Ag Ba Ag Ag Ag Ag Ag Ba Ag Ag Ag Ag Ag Ba Ag Ag Ag Ag Ag Ba Ag Ag Ag Ag Ag", "substrate_atoms": 192, "positions_from_the_learned_potential_A": [[2.45, 1.08, 7.55], [2.45, 2.67, 7.6], [0.9, 1.88, 7.99], [-0.9, 1.88, 7.99], [1.56, 0.41, 8.85], [3.34, 0.41, 8.85], [-1.57, 3.31, 8.92], [1.57, 3.31, 8.91], [-1.0, 1.84, 9.78], [1.01, 1.84, 9.78], [2.45, 0.91, 10.26], [2.45, 2.69, 10.35], [0.0, 2.36, 11.39], [0.0, 4.17, 11.48], [-1.44, 3.22, 11.96], [1.44, 3.22, 11.96], [-0.87, 1.75, 12.81], [0.87, 1.75, 12.81], [3.32, 0.25, 12.89], [1.58, 0.25, 12.89], [1.44, 3.18, 13.74], [-1.44, 3.18, 13.74], [0.0, 2.24, 14.24], [-0.0, 4.02, 14.33], [2.45, 3.74, 15.39], [-0.0, 1.12, 15.48], [3.45, 0.18, 15.98], [1.44, 0.18, 15.98], [1.58, 3.11, 16.83], [-1.58, 3.11, 16.83], [0.87, 1.61, 16.91], [-0.87, 1.61, 16.91], [1.44, 0.14, 17.75], [3.45, 0.14, 17.75], [2.45, 3.6, 18.23], [-0.0, 1.0, 18.33], [2.45, 0.68, 19.36], [2.44, 2.47, 19.45], [1.01, 1.53, 19.93], [3.88, 1.54, 19.92], [1.57, 0.06, 20.8], [3.31, 0.07, 20.8], [-1.57, 2.95, 20.84], [1.56, 2.97, 20.87], [3.99, 1.49, 21.69], [0.91, 1.5, 21.71], [2.45, 0.64, 22.19], [2.46, 2.37, 22.23], [0.0, 5.48, 7.55], [0.0, 7.08, 7.6], [-1.55, 6.28, 7.99], [-3.35, 6.28, 7.99], [-0.89, 4.81, 8.85], [0.89, 4.81, 8.85], [-4.02, 7.72, 8.92], [-0.87, 7.72, 8.91], [-3.45, 6.24, 9.78], [-1.44, 6.24, 9.78], [-0.0, 5.31, 10.26], [-0.0, 7.1, 10.35], [-2.45, 6.77, 11.39], [-2.45, 8.57, 11.48], [-3.89, 7.62, 11.96], [-1.0, 7.62, 11.96], [-3.32, 6.16, 12.81], [-1.58, 6.16, 12.81], [0.87, 4.65, 12.89], [-0.87, 4.65, 12.89], [-1.0, 7.58, 13.74], [-3.89, 7.58, 13.74], [-2.45, 6.64, 14.24], [-2.45, 8.43, 14.33], [-0.0, 8.14, 15.39], [-2.45, 5.53, 15.48], [1.0, 4.58, 15.98], [-1.0, 4.58, 15.98], [-0.87, 7.52, 16.83], [-4.03, 7.52, 16.83], [-1.58, 6.01, 16.91], [-3.32, 6.01, 16.91], [-1.0, 4.54, 17.75], [1.0, 4.54, 17.75], [-0.0, 8.0, 18.23], [-2.45, 5.4, 18.33], [-0.0, 5.08, 19.36], [-0.0, 6.86, 19.44], [-1.45, 5.93, 19.91], [1.43, 5.94, 19.93], [-0.88, 4.46, 20.79], [0.85, 4.46, 20.82], [-4.02, 7.35, 20.88], [-0.9, 7.37, 20.84], [1.5, 5.9, 21.71], [-1.57, 5.89, 21.68], [-0.05, 5.05, 22.17], [-0.05, 6.76, 22.21], [7.34, 1.08, 7.55], [7.35, 2.67, 7.6], [5.79, 1.88, 7.99], [4.0, 1.88, 7.99], [6.45, 0.41, 8.85], [8.23, 0.41, 8.85], [3.32, 3.31, 8.92], [6.47, 3.31, 8.91], [3.89, 1.84, 9.78], [5.9, 1.84, 9.78], [7.34, 0.91, 10.26], [7.34, 2.69, 10.35], [4.9, 2.36, 11.39], [4.9, 4.17, 11.48], [3.45, 3.22, 11.96], [6.34, 3.22, 11.96], [4.03, 1.75, 12.81], [5.77, 1.75, 12.81], [8.22, 0.25, 12.89], [6.47, 0.25, 12.89], [6.34, 3.18, 13.74], [3.45, 3.18, 13.74], [4.9, 2.24, 14.24], [4.9, 4.02, 14.33], [7.34, 3.74, 15.39], [4.9, 1.12, 15.48], [8.35, 0.18, 15.98], [6.34, 0.18, 15.98], [6.47, 3.11, 16.83], [3.32, 3.11, 16.83], [5.77, 1.61, 16.91], [4.03, 1.61, 16.91], [6.34, 0.14, 17.75], [8.35, 0.14, 17.75], [7.34, 3.6, 18.23], [4.9, 1.0, 18.33], [7.34, 0.66, 19.37], [7.34, 2.45, 19.44], [5.91, 1.53, 19.93], [8.78, 1.53, 19.92], [6.48, 0.05, 20.82], [8.22, 0.06, 20.81], [3.33, 2.95, 20.86], [6.46, 2.96, 20.84], [8.89, 1.49, 21.69], [5.81, 1.47, 21.7], [7.36, 0.64, 22.18], [7.35, 2.36, 22.22], [4.9, 5.48, 7.55], [4.9, 7.08, 7.6], [3.34, 6.28, 7.99], [1.55, 6.28, 7.99], [4.01, 4.81, 8.85], [5.78, 4.81, 8.85], [0.88, 7.72, 8.92], [4.02, 7.72, 8.91], [1.44, 6.24, 9.78], [3.46, 6.24, 9.78], [4.9, 5.31, 10.26], [4.9, 7.1, 10.35], [2.45, 6.77, 11.39], [2.45, 8.57, 11.48], [1.0, 7.62, 11.96], [3.89, 7.62, 11.96], [1.58, 6.16, 12.81], [3.32, 6.16, 12.81], [5.77, 4.65, 12.89], [4.03, 4.65, 12.89], [3.89, 7.58, 13.74], [1.0, 7.58, 13.74], [2.45, 6.64, 14.24], [2.45, 8.43, 14.33], [4.9, 8.14, 15.39], [2.45, 5.53, 15.48], [5.9, 4.58, 15.98], [3.89, 4.58, 15.98], [4.03, 7.52, 16.83], [0.87, 7.52, 16.83], [3.32, 6.01, 16.91], [1.58, 6.01, 16.91], [3.89, 4.54, 17.75], [5.9, 4.54, 17.75], [4.9, 8.0, 18.24], [2.45, 5.4, 18.33], [4.89, 5.08, 19.38], [4.89, 6.86, 19.46], [3.46, 5.93, 19.95], [6.31, 5.93, 19.95], [4.03, 4.46, 20.83], [5.76, 4.47, 20.82], [0.87, 7.36, 20.87], [4.02, 7.36, 20.88], [6.42, 5.89, 21.73], [3.37, 5.89, 21.73], [4.91, 5.03, 22.26], [4.91, 6.77, 22.3], [0.68, 2.96, 35.65], [8.92, 0.03, 35.39], [7.14, 2.96, 35.41], [0.69, 0.02, 33.09], [-1.76, 4.42, 33.13], [8.03, 1.49, 33.12], [0.69, 2.96, 30.82], [8.86, 0.02, 30.82], [7.21, 2.96, 30.82], [0.69, 0.01, 28.54], [-1.78, 4.43, 28.55], [8.03, 1.49, 28.48], [0.68, 2.95, 26.19], [4.05, 8.7, 26.24], [7.14, 3.12, 26.24], [-4.25, 8.65, 23.67], [-1.52, 4.14, 23.73], [7.87, 1.4, 24.26], [5.58, 5.9, 35.65], [4.02, 2.97, 35.39], [2.24, 5.89, 35.41], [5.59, 2.96, 33.09], [3.14, 7.35, 33.13], [3.14, 4.43, 33.12], [5.59, 5.89, 30.82], [3.96, 2.96, 30.82], [2.31, 5.89, 30.82], [5.59, 2.99, 28.54], [3.16, 7.34, 28.54], [3.16, 4.44, 28.54], [5.58, 5.9, 25.49], [4.06, 3.1, 26.24], [2.45, 5.89, 26.24], [5.54, 3.16, 23.69], [2.95, 7.49, 23.71], [2.96, 4.31, 23.69], [5.58, 0.03, 35.65], [-0.88, 5.9, 35.39], [2.24, 0.02, 35.41], [0.69, 5.89, 33.09], [3.14, 1.48, 33.13], [-1.76, 7.36, 33.12], [5.59, 0.02, 30.82], [-0.93, 5.89, 30.82], [2.31, 0.02, 30.82], [0.69, 5.89, 28.49], [3.13, 1.5, 28.48], [-1.78, 7.34, 28.55], [5.57, 0.02, 26.27], [-1.11, 5.89, 26.25], [-2.66, 8.67, 26.24], [0.67, 5.89, 24.21], [3.02, 1.58, 24.27], [-1.52, 7.67, 23.75]], "relaxed_positions_A": [[2.45, 1.08, 7.55], [2.45, 2.67, 7.6], [0.9, 1.88, 7.99], [-0.9, 1.88, 7.99], [1.56, 0.41, 8.85], [3.34, 0.41, 8.85], [-1.57, 3.31, 8.92], [1.57, 3.31, 8.91], [-1.0, 1.84, 9.78], [1.01, 1.84, 9.78], [2.45, 0.91, 10.26], [2.45, 2.69, 10.35], [0.0, 2.36, 11.39], [0.0, 4.17, 11.48], [-1.44, 3.22, 11.96], [1.44, 3.22, 11.96], [-0.87, 1.75, 12.81], [0.87, 1.75, 12.81], [3.32, 0.25, 12.89], [1.58, 0.25, 12.89], [1.44, 3.18, 13.74], [-1.44, 3.18, 13.74], [0.0, 2.24, 14.24], [0.0, 4.02, 14.33], [2.45, 3.74, 15.39], [0.0, 1.12, 15.48], [3.45, 0.18, 15.98], [1.44, 0.18, 15.98], [1.58, 3.11, 16.83], [-1.58, 3.11, 16.83], [0.87, 1.61, 16.91], [-0.87, 1.61, 16.91], [1.44, 0.14, 17.75], [3.45, 0.14, 17.75], [2.45, 3.6, 18.25], [-0.0, 0.98, 18.35], [2.45, 0.7, 19.39], [2.44, 2.49, 19.49], [1.01, 1.54, 19.97], [3.88, 1.54, 19.96], [1.58, 0.08, 20.84], [3.31, 0.09, 20.84], [-1.57, 2.97, 20.89], [1.56, 2.99, 20.92], [3.99, 1.52, 21.73], [0.92, 1.52, 21.74], [2.45, 0.69, 22.25], [2.45, 2.39, 22.31], [0.0, 5.48, 7.55], [0.0, 7.08, 7.6], [-1.55, 6.28, 7.99], [-3.35, 6.28, 7.99], [-0.89, 4.81, 8.85], [0.89, 4.81, 8.85], [-4.02, 7.72, 8.92], [-0.87, 7.72, 8.91], [-3.45, 6.24, 9.78], [-1.44, 6.24, 9.78], [-0.0, 5.31, 10.26], [-0.0, 7.1, 10.35], [-2.45, 6.77, 11.39], [-2.45, 8.57, 11.48], [-3.89, 7.62, 11.96], [-1.0, 7.62, 11.96], [-3.32, 6.16, 12.81], [-1.58, 6.16, 12.81], [0.87, 4.65, 12.89], [-0.87, 4.65, 12.89], [-1.0, 7.58, 13.74], [-3.89, 7.58, 13.74], [-2.45, 6.64, 14.24], [-2.45, 8.43, 14.33], [0.0, 8.14, 15.39], [-2.45, 5.53, 15.48], [1.0, 4.58, 15.98], [-1.0, 4.58, 15.98], [-0.87, 7.52, 16.83], [-4.03, 7.52, 16.83], [-1.58, 6.01, 16.91], [-3.32, 6.01, 16.91], [-1.0, 4.54, 17.75], [1.0, 4.54, 17.75], [-0.0, 8.01, 18.25], [-2.45, 5.39, 18.35], [0.0, 5.1, 19.4], [0.0, 6.89, 19.48], [-1.45, 5.94, 19.95], [1.43, 5.94, 19.98], [-0.88, 4.48, 20.83], [0.85, 4.49, 20.86], [-4.02, 7.38, 20.91], [-0.89, 7.39, 20.88], [1.5, 5.92, 21.76], [-1.56, 5.92, 21.72], [-0.05, 5.07, 22.24], [-0.06, 6.78, 22.29], [7.34, 1.08, 7.55], [7.35, 2.67, 7.6], [5.79, 1.88, 7.99], [4.0, 1.88, 7.99], [6.45, 0.41, 8.85], [8.23, 0.41, 8.85], [3.32, 3.31, 8.92], [6.47, 3.31, 8.91], [3.89, 1.84, 9.78], [5.9, 1.84, 9.78], [7.34, 0.91, 10.26], [7.34, 2.69, 10.35], [4.9, 2.36, 11.39], [4.9, 4.17, 11.48], [3.45, 3.22, 11.96], [6.34, 3.22, 11.96], [4.03, 1.75, 12.81], [5.77, 1.75, 12.81], [8.22, 0.25, 12.89], [6.47, 0.25, 12.89], [6.34, 3.18, 13.74], [3.45, 3.18, 13.74], [4.9, 2.24, 14.24], [4.9, 4.02, 14.33], [7.34, 3.74, 15.39], [4.9, 1.12, 15.48], [8.35, 0.18, 15.98], [6.34, 0.18, 15.98], [6.47, 3.11, 16.83], [3.32, 3.11, 16.83], [5.77, 1.61, 16.91], [4.03, 1.61, 16.91], [6.34, 0.14, 17.75], [8.35, 0.14, 17.75], [7.34, 3.6, 18.25], [4.89, 0.98, 18.35], [7.34, 0.69, 19.41], [7.34, 2.48, 19.48], [5.9, 1.54, 19.98], [8.78, 1.54, 19.96], [6.47, 0.08, 20.87], [8.21, 0.08, 20.86], [3.33, 2.98, 20.91], [6.47, 2.98, 20.9], [8.88, 1.51, 21.73], [5.81, 1.51, 21.75], [7.35, 0.65, 22.26], [7.35, 2.36, 22.3], [4.9, 5.48, 7.55], [4.9, 7.08, 7.6], [3.34, 6.28, 7.99], [1.55, 6.28, 7.99], [4.01, 4.81, 8.85], [5.78, 4.81, 8.85], [0.88, 7.72, 8.92], [4.02, 7.72, 8.91], [1.44, 6.24, 9.78], [3.46, 6.24, 9.78], [4.9, 5.31, 10.26], [4.9, 7.1, 10.35], [2.45, 6.77, 11.39], [2.45, 8.57, 11.48], [1.0, 7.62, 11.96], [3.89, 7.62, 11.96], [1.58, 6.16, 12.81], [3.32, 6.16, 12.81], [5.77, 4.65, 12.89], [4.03, 4.65, 12.89], [3.89, 7.58, 13.74], [1.0, 7.58, 13.74], [2.45, 6.64, 14.24], [2.45, 8.43, 14.33], [4.9, 8.14, 15.39], [2.45, 5.53, 15.48], [5.9, 4.58, 15.98], [3.89, 4.58, 15.98], [4.03, 7.52, 16.83], [0.87, 7.52, 16.83], [3.32, 6.01, 16.91], [1.58, 6.01, 16.91], [3.89, 4.54, 17.75], [5.9, 4.54, 17.75], [4.89, 8.0, 18.25], [2.45, 5.39, 18.35], [4.89, 5.1, 19.41], [4.89, 6.89, 19.49], [3.45, 5.94, 19.99], [6.32, 5.94, 19.98], [4.03, 4.49, 20.87], [5.76, 4.49, 20.87], [0.86, 7.38, 20.91], [4.02, 7.37, 20.92], [6.42, 5.92, 21.77], [3.38, 5.92, 21.76], [4.91, 5.07, 22.31], [4.91, 6.79, 22.36], [0.73, 2.97, 35.73], [8.96, 0.04, 35.48], [7.19, 2.97, 35.49], [0.74, 0.04, 33.17], [-1.71, 4.43, 33.21], [8.08, 1.5, 33.21], [0.74, 2.97, 30.9], [8.91, 0.03, 30.9], [7.26, 2.97, 30.9], [0.74, 0.02, 28.63], [-1.7, 4.44, 28.62], [8.08, 1.5, 28.55], [0.73, 2.99, 26.27], [4.12, 8.69, 26.33], [7.16, 3.15, 26.32], [-4.2, 8.66, 23.77], [-1.44, 4.11, 23.86], [7.96, 1.42, 24.36], [5.63, 5.91, 35.73], [4.07, 2.98, 35.48], [2.29, 5.9, 35.49], [5.63, 2.97, 33.17], [3.19, 7.36, 33.21], [3.19, 4.44, 33.21], [5.63, 5.9, 30.9], [4.01, 2.97, 30.9], [2.36, 5.9, 30.9], [5.63, 2.99, 28.62], [3.2, 7.36, 28.63], [3.2, 4.45, 28.62], [5.66, 5.93, 25.42], [4.13, 3.13, 26.31], [2.54, 5.91, 26.32], [5.59, 3.19, 23.79], [2.97, 7.51, 23.84], [2.97, 4.32, 23.82], [5.63, 0.04, 35.73], [-0.83, 5.91, 35.48], [2.29, 0.03, 35.49], [0.74, 5.91, 33.17], [3.19, 1.5, 33.21], [-1.71, 7.37, 33.21], [5.63, 0.03, 30.9], [-0.88, 5.9, 30.9], [2.36, 0.03, 30.9], [0.74, 5.91, 28.57], [3.17, 1.52, 28.57], [-1.71, 7.36, 28.62], [5.64, 0.04, 26.22], [-1.07, 5.92, 26.32], [-2.61, 8.69, 26.35], [0.74, 5.9, 24.3], [3.0, 1.61, 24.38], [-1.44, 7.72, 23.9]], "largest_force_eV_per_A": 0.079}, "notes_on_the_results": {"warnings": ["Alone, the slab of B has states deep in its gap, as a face that isn't fully reconstructed does. Its bare levels, the dipole and the work may therefore be far from a real surface's, and so may the line-up where the crystals hardly bond.", "The Fermi level has reached r²SCAN's own valence band, whose carriers hold it back, so the barriers are less sure. The edges are read just behind the relaxed atoms.", "Alone, the slab of B has rearranged, moving an atom of B by 1.9 Å. Its bare levels are that slab's, and the work is measured against it.", "The method joins the film to the table's slab again only where under 0.5 J/m² of work is left, so this joined cell is the search's own, and may not be the lowest. A lower one would have a higher work, and could have another line-up and dipole.", "The comparison with measurements had each search's own bare slabs and joined cell, so it doesn't test a work that is found this way."]}, "run_times": ["structure search with the learned potential PET-MAD and D3 (246 atoms): 611 s on 16 vCPUs (AMD EPYC).", "r²SCAN+rVV10 potentials and edges of a bulk crystal in our DFT code (12 atoms): 4 s on 16 vCPUs (AMD EPYC).", "HSE06 band edges of a bulk crystal in our DFT code (12 atoms): 7 s on 16 vCPUs (Intel Xeon).", "r²SCAN+rVV10 relaxation of a slab in our DFT code, 5 runs (54 to 246 atoms): 43 to 719 s each on 16 vCPUs (AMD EPYC, Intel Xeon).", "r²SCAN+rVV10 single point of a slab in our DFT code, 5 runs (54 to 246 atoms): 86 to 637 s each on 16 vCPUs (AMD EPYC, Intel Xeon).", "r²SCAN+rVV10 single point of the table's slab in our DFT code (192 atoms): 206 s on 16 vCPUs (Intel Xeon).", "HSE06 band edges of B, at listed points and over the zone, in our DFT code (12 atoms): 10 s on 16 vCPUs (AMD EPYC)."]}